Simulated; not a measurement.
{"formula": "Gd3Lu13O24", "space_group": "C2", "property": "band gap", "method": {"name": "HSE06, without phonons or spin–orbit coupling", "program": "dft"}, "notes": ["HSE06 with spin–orbit coupling isn't set up here for magnets.", "The remaining notes are on the crystal's structure and ground state.", "r²SCAN can choose the wrong magnetic order, or give one to a crystal that really has none."], "caution": "The crystal's structure or ground state is in some doubt; see the notes after the results.", "values": {"band_gap_eV": 5.23, "gap_type": "direct", "valence_top_at": "Γ", "conduction_bottom_at": "Γ", "least_direct_gap_eV": 5.23, "band_gap_with_spin_orbit_eV": null}, "structure": {"cell": {"a": 14.74, "b": 10.445, "c": 10.434, "beta": 134.88}, "sites": [["Gd", "2a", 0, 0, 0], ["Gd", "4c", 0.2174, 0.5307, 0.968], ["Lu", "2a", 0, 0.4956, 0], ["Lu", "2b", 0, 0.0642, 0.5], ["Lu", "2b", 0, 0.5657, 0.5], ["Lu", "4c", 0.003, 0.7795, 0.2525], ["Lu", "4c", 0.0039, 0.283, 0.2568], ["Lu", "4c", 0.2179, 0.0317, 0.4691], ["Lu", "4c", 0.2494, 0.28, 0.7814], ["Lu", "4c", 0.2488, 0.7824, 0.7141], ["O", "4c", 0.0965, 0.4103, 0.7015], ["O", "4c", 0.0963, 0.6514, 0.991], ["O", "4c", 0.0973, 0.9114, 0.4882], ["O", "4c", 0.1015, 0.1547, 0.2144], ["O", "4c", 0.1258, 0.1429, 0.7763], ["O", "4c", 0.1287, 0.9148, 0.9754], ["O", "4c", 0.13, 0.6391, 0.4775], ["O", "4c", 0.1305, 0.4244, 0.2828], ["O", "4c", 0.1367, 0.3726, 0.0188], ["O", "4c", 0.1375, 0.6877, 0.755], ["O", "4c", 0.1425, 0.182, 0.5237], ["O", "4c", 0.1466, 0.8782, 0.2696]], "relaxed_in": "r²SCAN", "starting_structure": "a guess, made by putting other elements into another crystal's structure, and relaxing or resizing it with learned potentials"}, "ground_state": {"method": "r²SCAN", "program": "dft", "energy_above_hull_meV_per_atom": 6, "band_gap_eV": 3.96, "magnetic_order": "ferrimagnetic", "kind_of_order_is_decided_in_this_method": false}, "notes_on_the_results": {"notes": ["Both edges belong to the majority spin.", "The remaining notes are on the crystal's structure and ground state.", "The magnetic order is undecided, since the lowest states are too close to rank with confidence."], "on_the_method": {"known_error": "In our tests on crystals other than halides to which it gave 4 to 6 eV, HSE06 missed 14 measured band gaps by 0.4 eV on average, nearly always too narrow, and 28 edges of absorption by as much, either way."}}, "run_times": {"this_property": ["HSE06 single point (40 atoms, 2×2×2 k-mesh, spin-polarised): 90 s on 16 vCPUs (AMD EPYC)."]}}